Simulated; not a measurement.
{"material": "C2/c NdNbO₄(22-1) on P-3m1 ZrSe₂(0001)", "family": "junctions of semiconductors and insulators", "design": {"substrate": "ZrSe2", "film": "NdNbO4", "fit": 1}, "method": "One abrupt interface between two stoichiometric slabs in vacuum, at 0 K, with the film strained to the substrate. Indices are on the axes of each space group's standard setting. Each crystal was relaxed beforehand in r²SCAN+rVV10 in VASP. The learned potential PET-MAD ranked its faces and endings, and with D3 chose the arrangement, and but for magnetic metals and some other magnets set the film's thinning and inner displacements and each slab's far face, which DFT holds as they are. r²SCAN+rVV10 in our DFT code (PAW, 480 eV, dipole correction) relaxed up to 6 Å on each side of the interface, and the same atoms of each slab alone, for up to three pairs of endings. The values are those of the pair with the highest work of separation less the cost of its two cuts, which is the potential's less what the bare slabs gain in DFT. Band edges are those of the unstrained bulk crystals in HSE06, plus any spin–orbit shift from r²SCAN in VASP, lined up by the atoms' potentials in each slab's middle, and followed to the interface along any field there.", "check_against_measurements": {"summary": "The valence offsets were compared with published measurements on 103 pairs, whatever face was measured, and the conduction offsets on 40, many of them derived from measured gaps. They were 0.91 and 0.93 eV off (root mean square). Half of the valence offsets were within 0.38 eV, but 19 missed by over 1 eV, and the worst by 3.9 eV. Sorted afterwards, those with a face that is said to be made neutral by a partly filled plane, or with a warning of a field, did no better than predicting no change, and those with a gap of over 6 eV were about 1.2 eV off. The work and the dipole are unchecked. About a fifth of the library was added after this comparison: most of its magnets, ordered alloys and semimetals, every crystal of over 24 atoms, and those with Pr, Nd or a noble gas.", "properties": {"valence offset": {"bar": "missed, with a mean error in a change of 0.92 eV, against a bar of 0.35 and 1.76 for predicting no change", "least_change_taken_as_resolved": "0.95 eV"}, "conduction offset": {"bar": "missed, with a mean error in a change of 0.70 eV, against a bar of 0.35 and 1.42 for predicting no change", "least_change_taken_as_resolved": "0.95 eV"}}}, "warnings": ["The 4f electrons of Nd are held in the core, as for a trivalent atom, by pslibrary's PAW files with an added f projector that was set by agreement with VASP.", "In real NdNbO₄, 4f levels can lie inside this gap, which may then be narrower by half an eV or more, and neither code has them.", "Nothing tests how far the two crystals would react in time, or whether this interface could be grown. Other faces, endings or oxygen contents can give very different values."], "caution": "Some of these results are doubtful; see the notes after them.", "substrate": {"formula": "ZrSe2", "space_group": "P-3m1", "lattice_lengths_A": [3.796, 3.796, 6.192], "face": "(0001)", "cells_in_the_ending": 1, "outer_planes_before_relaxing": "Se, Zr at 1.6 Å", "on_the_relaxed_bare_face": "each element's outermost atom lies at a depth of 0.0 Å for Se and 1.6 Å for Zr", "hse06_gap_eV": 0.85, "r2scan_rvv10_gap_without_spin_orbit_coupling_eV": 0.6, "spin_orbit_coupling_included": true, "bare_ionisation_energy_eV": 5.94, "bare_electron_affinity_eV": 5.1}, "film": {"formula": "NdNbO4", "space_group": "C2/c", "lattice_lengths_A": [7.228, 11.286, 5.157], "face": "(22-1)", "cells_in_the_ending": 1, "outer_planes_before_relaxing": "O, O₃ at 1.1 Å, Nd₂Nb₂ at 1.7 Å, O₃ at 2.3 Å", "on_the_relaxed_bare_face": "each element's outermost atom lies at a depth of 0.0 Å for O, 1.7 Å for Nb and 1.8 Å for Nd", "note": "The lattice lengths are the unstrained crystal's, and the bare levels the strained film's.", "hse06_gap_eV": 5.18, "r2scan_rvv10_gap_without_spin_orbit_coupling_eV": 4.12, "spin_orbit_coupling_included": true, "bare_ionisation_energy_eV": 8.08, "bare_electron_affinity_eV": 2.89}, "fit": "1 cell of NdNbO₄(22-1) on 4 of ZrSe₂(0001), with [1-10] along [1-100], in 49.9 Å² and 120 atoms; the film is strained by −0.6% and −3.7% in the plane and +4.0% along its normal", "values": {"valence_offset_eV": -2.51, "conduction_offset_eV": 1.83, "work_of_separation_J_per_m2": 0.65, "shortest_distance_across_A": 2.06, "interface_dipole_eV": -0.37, "alignment": "straddling (type I), with the lower conduction edge in ZrSe₂ and the higher valence edge in ZrSe₂"}, "standard_errors": {}, "definitions": {"valence_offset_eV": "The film's valence edge less the substrate's.", "conduction_offset_eV": "The film's conduction edge less the substrate's.", "work_of_separation_J_per_m2": "The energy to part the interface into two relaxed slabs, with the film still strained.", "shortest_distance_across_A": "The shortest distance between an atom of the substrate and one of the film.", "interface_dipole_eV": "How far joining raises the film's levels against the substrate's, from where a common vacuum level puts them."}, "search": ["the learned potential PET-MAD, with D3's dispersion, relaxed 32 placings, and has a work of separation of 0.68 J/m² for this one", "ZrSe₂ ends, before relaxing and in one cell of its face, in Se, Zr at 1.6 Å", "NdNbO₄ ends, before relaxing and in one cell of its face, in O, O₃ at 1.1 Å, Nd₂Nb₂ at 1.7 Å, O₃ at 2.3 Å", "the potential has no spin, and was given La in place of Nd"], "other_endings": [], "bonding": "shortest distance across 2.06 Å (O–Zr, the film's atom first); contacts within 1.17 times their covalent radii and 0.7 Å of both atoms' shortest: O–Zr 2.0 per nm² at 2.06 Å, Nd–Se 8.0 per nm² at 3.44–3.71 Å", "structure": {"cell_A": [[0.0, 6.575, 0.0], [-7.592, 0.0, 0.0], [0.0, 0.0, 56.0]], "symbols": "Se Zr Se Se Zr Se Se Zr Se Se Zr Se Se Zr Se Se Zr Se Se Zr Se Se Zr Se Se Zr Se Se Zr Se Se Zr Se Se Zr Se Se Zr Se Se Zr Se Se Zr Se Se Zr Se O O O O Nb Nd Nd Nb O O O O O O O O Nb Nd Nd Nb O O O O O O O O Nb Nd Nd Nb O O O O O O O O Nb Nd Nd Nb O O O O O O O O Nb Nd Nd Nb O O O O O O O O Nb Nd Nd Nb O O O O", "substrate_atoms": 48, "positions_from_the_learned_potential_A": [[-1.9, 1.1, 6.82], [-3.8, 6.57, 8.38], [-3.8, 2.19, 9.94], [-1.9, 1.1, 12.95], [-3.8, 0.0, 14.52], [-3.8, 2.19, 16.09], [-1.9, 1.1, 19.15], [-3.8, 0.0, 20.71], [-3.8, 2.19, 22.28], [-1.94, 1.33, 25.43], [-3.79, 0.02, 26.76], [-4.06, 2.09, 28.44], [-3.79, 4.38, 6.82], [-5.7, 3.28, 8.38], [-5.7, 5.48, 9.94], [-3.8, 4.38, 12.95], [-5.69, 3.29, 14.52], [-5.69, 5.48, 16.09], [-3.8, 4.38, 19.15], [-5.69, 3.29, 20.71], [-5.69, 5.48, 22.28], [-3.61, 4.32, 25.49], [-5.7, 3.35, 26.7], [-5.78, 5.46, 28.36], [-5.69, 1.1, 6.82], [-0.0, 6.57, 8.38], [-0.0, 2.19, 9.94], [-5.69, 1.1, 12.95], [0.0, 0.0, 14.52], [-0.0, 2.19, 16.09], [-5.69, 1.1, 19.15], [0.0, 0.0, 20.71], [-0.0, 2.19, 22.28], [-5.66, 1.12, 25.17], [-0.01, 0.02, 26.6], [-7.31, 2.02, 28.41], [-7.59, 4.38, 6.82], [-1.9, 3.28, 8.38], [-1.9, 5.48, 9.94], [-0.0, 4.38, 12.95], [-1.9, 3.29, 14.52], [-1.9, 5.48, 16.09], [-0.0, 4.38, 19.15], [-1.9, 3.29, 20.71], [-1.9, 5.48, 22.28], [-0.19, 4.27, 25.42], [-1.88, 3.33, 27.61], [-1.85, 5.85, 28.39], [-0.48, 2.85, 49.18], [-5.7, 1.46, 48.14], [-7.53, 5.61, 48.1], [-4.34, 5.51, 47.94], [-5.95, 6.37, 47.43], [-4.2, 3.18, 47.42], [-2.08, 6.4, 47.4], [-0.32, 3.27, 47.5], [-1.99, 4.12, 47.12], [-6.21, 3.83, 46.63], [-0.7, 1.61, 46.65], [-3.7, 1.18, 46.16], [-6.18, 6.49, 45.57], [-1.85, 6.05, 45.03], [-3.77, 3.72, 45.05], [-0.61, 3.58, 44.5], [-2.24, 4.42, 44.19], [-0.25, 1.2, 44.27], [-5.95, 4.49, 44.2], [-4.01, 1.25, 44.3], [-5.61, 2.1, 43.85], [-2.48, 1.92, 43.46], [-4.24, 6.15, 43.53], [-7.52, 5.8, 42.84], [-2.46, 4.49, 42.34], [-5.57, 4.09, 41.75], [-7.5, 1.7, 41.79], [-4.27, 1.66, 41.36], [-5.92, 2.42, 41.02], [-3.99, 5.82, 41.04], [-2.06, 2.56, 40.98], [-0.13, 5.96, 41.0], [-1.78, 0.15, 40.66], [-6.15, 0.1, 40.23], [-0.47, 4.28, 40.26], [-3.58, 3.89, 39.67], [-6.12, 2.58, 39.18], [-1.63, 2.19, 38.59], [-3.56, 6.37, 38.62], [-0.33, 6.32, 38.19], [-1.98, 0.51, 37.85], [-0.05, 3.91, 37.88], [-5.71, 0.65, 37.82], [-3.78, 4.05, 37.84], [-5.43, 4.82, 37.5], [-2.21, 4.77, 37.07], [-4.12, 2.37, 37.1], [-7.23, 1.98, 36.51], [-2.18, 0.67, 36.02], [-5.48, 0.31, 35.32], [-7.22, 4.57, 35.4], [-4.1, 4.37, 35.03], [-5.69, 5.21, 34.53], [-3.78, 2.0, 34.68], [-1.82, 5.27, 34.58], [-7.46, 2.03, 34.64], [-1.49, 2.89, 34.27], [-5.95, 2.75, 33.83], [-0.24, 0.4, 33.81], [-3.54, 6.51, 33.4], [-5.99, 5.24, 32.67], [-1.39, 4.86, 32.16], [-3.5, 2.73, 32.35], [-0.11, 2.41, 31.74], [-1.83, 3.16, 31.5], [-7.58, 0.07, 31.32], [-5.5, 3.31, 31.28], [-3.74, 0.07, 31.54], [-5.35, 0.95, 31.17], [-2.16, 0.94, 31.03], [-3.86, 4.99, 30.82], [-1.83, 3.4, 29.7]], "relaxed_positions_A": [[-1.9, 1.1, 6.82], [-3.8, 6.57, 8.38], [-3.8, 2.19, 9.94], [-1.9, 1.1, 12.95], [-3.8, 0.0, 14.52], [-3.8, 2.19, 16.09], [-1.9, 1.1, 19.15], [-3.8, 0.0, 20.71], [-3.8, 2.19, 22.28], [-1.94, 1.31, 25.45], [-3.78, 0.01, 26.81], [-4.06, 2.08, 28.48], [-3.79, 4.38, 6.82], [-5.7, 3.28, 8.38], [-5.7, 5.48, 9.94], [-3.8, 4.38, 12.95], [-5.69, 3.29, 14.52], [-5.69, 5.48, 16.09], [-3.8, 4.38, 19.15], [-5.69, 3.29, 20.71], [-5.69, 5.48, 22.28], [-3.63, 4.32, 25.51], [-5.7, 3.31, 26.73], [-5.78, 5.43, 28.41], [-5.69, 1.1, 6.82], [-0.0, 6.57, 8.38], [-0.0, 2.19, 9.94], [-5.69, 1.1, 12.95], [0.0, 0.0, 14.52], [0.0, 2.19, 16.09], [-5.69, 1.1, 19.15], [0.0, 0.0, 20.71], [0.0, 2.19, 22.28], [-5.67, 1.08, 25.2], [-0.02, 0.0, 26.67], [-7.31, 2.01, 28.45], [-7.59, 4.38, 6.82], [-1.9, 3.28, 8.38], [-1.9, 5.48, 9.94], [0.0, 4.38, 12.95], [-1.9, 3.29, 14.52], [-1.9, 5.48, 16.09], [0.0, 4.38, 19.15], [-1.9, 3.29, 20.71], [-1.9, 5.48, 22.28], [-0.18, 4.27, 25.45], [-1.88, 3.31, 27.63], [-1.85, 5.84, 28.45], [-0.48, 2.85, 49.07], [-5.7, 1.46, 48.03], [-7.53, 5.61, 47.98], [-4.34, 5.51, 47.83], [-5.95, 6.37, 47.32], [-4.2, 3.18, 47.31], [-2.08, 6.4, 47.28], [-0.31, 3.27, 47.38], [-1.99, 4.12, 47.0], [-6.21, 3.84, 46.52], [-0.7, 1.61, 46.54], [-3.7, 1.19, 46.04], [-6.18, 6.49, 45.45], [-1.85, 6.05, 44.91], [-3.77, 3.72, 44.93], [-0.61, 3.58, 44.38], [-2.24, 4.42, 44.08], [-0.25, 1.2, 44.15], [-5.95, 4.49, 44.08], [-4.01, 1.25, 44.19], [-5.61, 2.1, 43.74], [-2.48, 1.92, 43.35], [-4.24, 6.15, 43.42], [-7.52, 5.8, 42.72], [-2.46, 4.49, 42.22], [-5.57, 4.1, 41.64], [-7.5, 1.7, 41.67], [-4.27, 1.66, 41.24], [-5.92, 2.42, 40.9], [-3.99, 5.82, 40.92], [-2.06, 2.56, 40.86], [-0.13, 5.96, 40.88], [-1.78, 0.15, 40.54], [-6.15, 0.11, 40.11], [-0.47, 4.28, 40.15], [-3.58, 3.89, 39.56], [-6.12, 2.58, 39.06], [-1.63, 2.19, 38.47], [-3.56, 6.37, 38.51], [-0.33, 6.33, 38.08], [-1.98, 0.51, 37.74], [-0.05, 3.91, 37.76], [-5.71, 0.65, 37.7], [-3.78, 4.05, 37.72], [-5.43, 4.82, 37.38], [-2.21, 4.77, 36.95], [-4.12, 2.37, 36.98], [-7.23, 1.99, 36.39], [-2.17, 0.68, 35.9], [-5.44, 0.3, 35.29], [-7.25, 4.54, 35.32], [-4.06, 4.35, 34.95], [-5.67, 5.19, 34.51], [-3.77, 1.99, 34.63], [-1.83, 5.29, 34.54], [-7.49, 2.09, 34.55], [-1.55, 2.92, 34.19], [-5.92, 2.75, 33.77], [-0.24, 0.42, 33.77], [-3.51, 6.53, 33.38], [-5.99, 5.25, 32.66], [-1.37, 4.9, 32.14], [-3.51, 2.68, 32.32], [-0.12, 2.44, 31.77], [-1.84, 3.19, 31.51], [-7.56, 0.13, 31.41], [-5.49, 3.3, 31.36], [-3.72, 0.07, 31.53], [-5.34, 0.95, 31.15], [-2.14, 0.94, 30.99], [-3.85, 4.96, 30.85], [-1.84, 3.38, 29.69]], "largest_force_eV_per_A": 0.011}, "notes_on_the_results": {"warnings": ["In the joined cell, through much of the slab of NdNbO₄, some distances between neighbours have changed by about 0.3 Å beyond any strain, so it may no longer have the structure that is named."]}, "run_times": ["structure search with the learned potential PET-MAD and D3 (120 atoms): 291 s on 16 vCPUs (AMD EPYC).", "r²SCAN+rVV10 potentials and edges of a bulk crystal in our DFT code, 2 runs (3 to 12 atoms): 6 to 11 s each on 16 vCPUs (AMD EPYC, Intel Xeon).", "HSE06 band edges of a bulk crystal in our DFT code (3 atoms): 7 s on 16 vCPUs (AMD EPYC).", "HSE06 band edges of a bulk crystal in our DFT code (12 atoms): 70 s on 16 vCPUs (AMD EPYC).", "r²SCAN+rVV10 relaxation of a slab in our DFT code, 3 runs (48 to 120 atoms): 42 to 618 s each on 16 vCPUs (AMD EPYC, Intel Xeon).", "r²SCAN+rVV10 single point of a slab in our DFT code, 3 runs (48 to 120 atoms): 34 to 247 s each on 16 vCPUs (AMD EPYC)."]}